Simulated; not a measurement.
{"material": "Cmc2₁ BaMgF₄(010) on Pmc2₁ ScAlN₂(010) [wurtzite (10-10)]", "family": "junctions of semiconductors and insulators", "design": {"substrate": "ScAlN2", "film": "BaMgF4", "fit": 1}, "method": "One abrupt interface between two stoichiometric slabs in vacuum, at 0 K, with the film strained to the substrate. Indices are on the axes of each space group's standard setting. Each crystal was relaxed beforehand in r²SCAN+rVV10 in VASP. The learned potential PET-MAD ranked its faces and endings, and with D3 chose the arrangement, and but for magnetic metals and some other magnets set the film's thinning and inner displacements and each slab's far face, which DFT holds as they are. r²SCAN+rVV10 in our DFT code (PAW, 480 eV, dipole correction) relaxed up to 6 Å on each side of the interface, and the same atoms of each slab alone, for up to three pairs of endings. The values are those of the pair with the highest work of separation less the cost of its two cuts, which is the potential's less what the bare slabs gain in DFT. Band edges are those of the unstrained bulk crystals in HSE06, plus any spin–orbit shift from r²SCAN in VASP, lined up by the atoms' potentials in each slab's middle, and followed to the interface along any field there.", "check_against_measurements": {"summary": "The valence offsets were compared with published measurements on 103 pairs, whatever face was measured, and the conduction offsets on 40, many of them derived from measured gaps. They were 0.91 and 0.93 eV off (root mean square). Half of the valence offsets were within 0.38 eV, but 19 missed by over 1 eV, and the worst by 3.9 eV. Sorted afterwards, those with a face that is said to be made neutral by a partly filled plane, or with a warning of a field, did no better than predicting no change, and those with a gap of over 6 eV were about 1.2 eV off. The work and the dipole are unchecked. About a fifth of the library was added after this comparison: most of its magnets, ordered alloys and semimetals, every crystal of over 24 atoms, and those with Pr, Nd or a noble gas.", "properties": {"valence offset": {"bar": "missed, with a mean error in a change of 0.92 eV, against a bar of 0.35 and 1.76 for predicting no change", "least_change_taken_as_resolved": "0.95 eV"}, "conduction offset": {"bar": "missed, with a mean error in a change of 0.70 eV, against a bar of 0.35 and 1.42 for predicting no change", "least_change_taken_as_resolved": "0.95 eV"}}}, "known_limit": "Our DFT code often warns that a k-mesh, which is shifted off Γ, lacks the crystal's symmetry. For 107 bulk crystals with that warning, the HSE06 gaps were within 0.1 eV of VASP's. Its effect on the slabs is untested.", "warnings": ["Under this face, ScAlN₂'s ordered cell has planes with unlike shares of Sc and Al, where a random alloy's are alike. So its bare levels and the values belong to this ordering and ending, and needn't be the alloy's.", "ScAlN₂ is a small ordered cell, which stands for a crystal whose mixed atoms are usually disordered. Its gap and band edges may differ from a random one's by a few tenths of an eV.", "Nothing tests how far the two crystals would react in time, or whether this interface could be grown. Other faces, endings or oxygen contents can give very different values."], "substrate": {"formula": "ScAlN2", "space_group": "Pmc2_1", "lattice_lengths_A": [3.322, 5.916, 4.934], "face": "(010)", "cells_in_the_ending": 1, "outer_planes_before_relaxing": "ScN, AlN at 1.0 Å, AlN at 2.8 Å", "on_the_relaxed_bare_face": "each element's outermost atom lies at a depth of 0.0 Å for Sc, 0.0 Å for N and 0.9 Å for Al", "hse06_gap_eV": 4.21, "r2scan_rvv10_gap_without_spin_orbit_coupling_eV": 3.37, "spin_orbit_coupling_included": false, "bare_ionisation_energy_eV": 4.51, "bare_electron_affinity_eV": 0.3}, "film": {"formula": "BaMgF4", "space_group": "Cmc2_1", "lattice_lengths_A": [4.108, 14.245, 5.765], "face": "(010)", "cells_in_the_ending": 1, "outer_planes_before_relaxing": "F, F at 0.4 Å, Ba at 0.7 Å, MgF at 1.6 Å", "on_the_relaxed_bare_face": "each element's outermost atom lies at a depth of 0.0 Å for F, 0.9 Å for Ba and 1.4 Å for Mg", "note": "The lattice lengths are the unstrained crystal's, and the bare levels the strained film's.", "hse06_gap_eV": 9.46, "r2scan_rvv10_gap_without_spin_orbit_coupling_eV": 8.11, "spin_orbit_coupling_included": true, "bare_ionisation_energy_eV": 9.98, "bare_electron_affinity_eV": 0.51}, "fit": "2 cells of BaMgF₄(010) on 3 of ScAlN₂(010), with [001] along [10-1], in 49.2 Å² and 168 atoms; the film is strained by +4.6% and −0.7% in the plane and −1.2% along its normal", "values": {"valence_offset_eV": -5.63, "conduction_offset_eV": -0.38, "work_of_separation_J_per_m2": 1.03, "shortest_distance_across_A": 2.27, "interface_dipole_eV": -0.17, "alignment": "staggered (type II), with the lower conduction edge in BaMgF₄ and the higher valence edge in ScAlN₂"}, "standard_errors": {}, "definitions": {"valence_offset_eV": "The film's valence edge less the substrate's.", "conduction_offset_eV": "The film's conduction edge less the substrate's.", "work_of_separation_J_per_m2": "The energy to part the interface into two relaxed slabs, with the film still strained.", "shortest_distance_across_A": "The shortest distance between an atom of the substrate and one of the film.", "interface_dipole_eV": "How far joining raises the film's levels against the substrate's, from where a common vacuum level puts them."}, "search": ["the learned potential PET-MAD, with D3's dispersion, relaxed 32 placings, and has a work of separation of 1.19 J/m² for this one", "ScAlN₂ ends, before relaxing and in one cell of its face, in ScN, AlN at 1.0 Å, AlN at 2.8 Å", "BaMgF₄ ends, before relaxing and in one cell of its face, in F, F at 0.4 Å, Ba at 0.7 Å, MgF at 1.6 Å", "ScAlN₂'s indices are on its ordered cell's axes, and its (010) is the (10-10) face of its parent wurtzite"], "other_endings": [], "bonding": "shortest distance across 2.27 Å (F–Sc, the film's atom first); contacts within 1.17 times their covalent radii and 0.7 Å of both atoms' shortest: F–Sc 10.2 per nm² at 2.27–2.54 Å, Ba–N 4.1 per nm² at 2.68–2.71 Å", "structure": {"cell_A": [[3.322, 4.934, 0.0], [-6.643, 4.934, 0.0], [0.0, 0.0, 56.0]], "symbols": "Sc N Al N N Al N Sc Sc N Al N N Al N Sc Sc N Al N N Al N Sc Sc N Al N N Al N Sc Sc N Al N N Al N Sc Sc N Al N N Al N Sc Sc N Al N N Al N Sc Sc N Al N N Al N Sc Sc N Al N N Al N Sc Sc N Al N N Al N Sc Sc N Al N N Al N Sc Sc N Al N N Al N Sc F F Ba Mg F F F F Mg Ba F F F F Ba Mg F F F F Mg Ba F F F F Ba Mg F F F F Mg Ba F F F F Ba Mg F F F F Mg Ba F F F F Ba Mg F F F F Mg Ba F F F F Ba Mg F F F F Mg Ba F F", "substrate_atoms": 96, "positions_from_the_learned_potential_A": [[-3.33, 4.9, 6.56], [-3.33, 7.8, 6.59], [-1.67, 7.37, 7.43], [-1.67, 5.45, 7.57], [-1.67, 7.9, 9.24], [-4.99, 4.84, 9.36], [-3.33, 5.24, 10.26], [-3.33, 7.41, 10.31], [-3.32, 4.94, 12.38], [-3.32, 7.71, 12.43], [-1.66, 7.31, 13.36], [-1.66, 5.43, 13.48], [-1.66, 7.9, 15.13], [-4.98, 4.84, 15.25], [-3.32, 5.24, 16.17], [-3.32, 7.4, 16.22], [-3.32, 4.94, 18.3], [-3.32, 7.71, 18.34], [-1.66, 7.31, 19.27], [-1.66, 5.43, 19.39], [-1.66, 7.9, 21.04], [-4.98, 4.84, 21.16], [-3.32, 5.24, 22.09], [-3.32, 7.4, 22.14], [-3.29, 4.93, 24.19], [-3.3, 7.72, 24.25], [-1.63, 7.3, 25.17], [-1.65, 5.42, 25.32], [-1.53, 7.94, 26.91], [-4.85, 4.91, 26.99], [-3.34, 5.53, 27.96], [-3.27, 7.71, 27.94], [-3.33, 9.84, 6.56], [-0.01, 2.86, 6.59], [-4.99, 7.37, 7.43], [-4.99, 5.45, 7.57], [1.66, 2.97, 9.24], [1.66, 4.84, 9.36], [-0.0, 0.31, 10.26], [-0.0, 2.47, 10.31], [-0.0, 0.0, 12.38], [-0.0, 2.77, 12.43], [-4.98, 7.31, 13.36], [-4.98, 5.43, 13.48], [1.66, 2.96, 15.13], [1.66, 4.84, 15.25], [-0.0, 0.31, 16.17], [-0.0, 2.47, 16.22], [-0.0, 0.0, 18.3], [-0.0, 2.77, 18.34], [-4.98, 7.31, 19.27], [-4.98, 5.43, 19.39], [1.66, 2.96, 21.04], [1.66, 4.84, 21.16], [-0.0, 0.31, 22.09], [-0.0, 2.47, 22.14], [-0.01, 0.02, 24.22], [-0.02, 2.76, 24.26], [-4.97, 7.31, 25.14], [-4.95, 5.44, 25.2], [1.6, 2.93, 26.91], [1.56, 4.82, 27.04], [0.03, 0.16, 27.7], [0.01, 2.16, 27.91], [-0.01, 4.9, 6.56], [-3.33, 2.86, 6.59], [-1.67, 2.43, 7.43], [1.65, 5.45, 7.57], [-1.67, 2.97, 9.24], [-1.67, 4.84, 9.36], [-0.0, 5.24, 10.26], [-3.33, 2.47, 10.31], [-0.0, 4.94, 12.38], [-3.32, 2.77, 12.43], [-1.66, 2.38, 13.36], [1.66, 5.43, 13.48], [-1.66, 2.96, 15.13], [-1.66, 4.84, 15.25], [-0.0, 5.24, 16.17], [-3.32, 2.47, 16.22], [-0.0, 4.94, 18.3], [-3.32, 2.77, 18.34], [-1.66, 2.38, 19.27], [1.66, 5.43, 19.39], [-1.66, 2.96, 21.04], [-1.66, 4.84, 21.16], [-0.0, 5.24, 22.09], [-3.32, 2.47, 22.14], [-0.01, 4.93, 24.21], [-3.31, 2.77, 24.24], [-1.69, 2.39, 25.22], [1.62, 5.45, 25.28], [-1.68, 2.96, 27.05], [-1.7, 4.91, 27.15], [-0.01, 5.28, 28.05], [-0.04, 7.36, 28.14], [0.4, 1.6, 49.44], [2.03, 4.08, 49.0], [-5.41, 4.11, 48.58], [1.14, 2.69, 48.0], [-3.9, 6.32, 47.8], [0.14, 1.19, 46.95], [1.76, 3.62, 46.35], [-2.26, 8.76, 45.6], [2.77, 5.11, 45.44], [-3.77, 6.54, 44.6], [0.29, 1.48, 44.28], [2.1, 4.14, 43.88], [-4.54, 5.37, 42.39], [0.29, 5.18, 41.99], [-0.45, 0.37, 41.67], [-3.88, 6.35, 40.84], [1.06, 2.6, 40.69], [-4.89, 4.85, 39.94], [-3.23, 7.32, 39.29], [2.72, 5.06, 38.54], [-2.22, 8.81, 38.39], [1.21, 2.84, 37.56], [-4.69, 5.18, 37.24], [0.44, 5.37, 36.84], [0.44, 1.67, 35.35], [1.95, 3.95, 34.95], [-5.44, 4.1, 34.71], [1.09, 2.66, 33.79], [-3.93, 6.26, 33.65], [0.08, 1.22, 32.77], [1.77, 3.65, 32.27], [0.98, 6.18, 31.45], [2.75, 5.04, 31.23], [-0.41, 4.21, 30.58], [0.1, 1.69, 30.11], [2.33, 3.53, 29.84], [-2.92, 4.07, 49.44], [-1.29, 6.55, 49.0], [-2.08, 1.65, 48.58], [-2.18, 5.15, 48.0], [-0.58, 3.85, 47.8], [-3.19, 3.66, 46.95], [-1.56, 6.08, 46.35], [1.07, 6.29, 45.6], [-0.55, 7.58, 45.44], [-0.45, 4.07, 44.6], [-3.03, 3.95, 44.28], [-1.22, 6.61, 43.88], [-1.22, 2.9, 42.39], [-3.03, 7.65, 41.99], [-3.77, 2.84, 41.67], [-0.56, 3.88, 40.84], [-2.26, 5.06, 40.69], [-1.57, 2.38, 39.94], [0.09, 4.85, 39.29], [-0.6, 7.53, 38.54], [1.1, 6.35, 38.39], [-2.11, 5.3, 37.56], [-1.37, 2.72, 37.24], [-2.88, 7.84, 36.84], [-2.88, 4.14, 35.35], [-1.37, 6.42, 34.95], [-2.09, 1.6, 34.7], [-2.21, 5.11, 33.83], [-0.59, 3.87, 33.67], [-3.18, 3.66, 32.81], [-1.62, 6.07, 32.21], [-2.16, 8.95, 31.56], [-0.64, 7.56, 31.39], [-3.95, 6.02, 30.71], [-2.85, 3.51, 30.09], [-1.65, 7.09, 29.77]], "relaxed_positions_A": [[-3.33, 4.9, 6.56], [-3.33, 7.8, 6.59], [-1.67, 7.37, 7.43], [-1.67, 5.45, 7.57], [-1.67, 7.9, 9.24], [-4.99, 4.84, 9.36], [-3.33, 5.24, 10.26], [-3.33, 7.41, 10.31], [-3.32, 4.94, 12.38], [-3.32, 7.71, 12.43], [-1.66, 7.31, 13.36], [-1.66, 5.43, 13.48], [-1.66, 7.9, 15.13], [-4.98, 4.84, 15.25], [-3.32, 5.24, 16.17], [-3.32, 7.4, 16.22], [-3.32, 4.94, 18.3], [-3.32, 7.71, 18.34], [-1.66, 7.31, 19.27], [-1.66, 5.43, 19.39], [-1.66, 7.9, 21.04], [-4.98, 4.84, 21.16], [-3.32, 5.24, 22.09], [-3.32, 7.4, 22.14], [-3.29, 4.92, 24.19], [-3.3, 7.73, 24.26], [-1.63, 7.3, 25.17], [-1.65, 5.41, 25.33], [-1.53, 7.93, 26.91], [-4.85, 4.9, 27.0], [-3.34, 5.49, 28.01], [-3.27, 7.72, 27.94], [-3.33, 9.84, 6.56], [-0.01, 2.86, 6.59], [-4.99, 7.37, 7.43], [-4.99, 5.45, 7.57], [1.66, 2.97, 9.24], [1.66, 4.84, 9.36], [-0.0, 0.31, 10.26], [-0.0, 2.47, 10.31], [0.0, 0.0, 12.38], [0.0, 2.77, 12.43], [-4.98, 7.31, 13.36], [-4.98, 5.43, 13.48], [1.66, 2.96, 15.13], [1.66, 4.84, 15.25], [0.0, 0.31, 16.17], [0.0, 2.47, 16.22], [0.0, 0.0, 18.3], [0.0, 2.77, 18.34], [-4.98, 7.31, 19.27], [-4.98, 5.43, 19.39], [1.66, 2.96, 21.04], [1.66, 4.84, 21.16], [0.0, 0.31, 22.09], [0.0, 2.47, 22.14], [-0.0, 0.02, 24.22], [-0.02, 2.77, 24.26], [-4.97, 7.3, 25.13], [-4.94, 5.44, 25.21], [1.6, 2.92, 26.92], [1.56, 4.81, 27.05], [0.03, 0.15, 27.74], [0.02, 2.14, 27.92], [-0.01, 4.9, 6.56], [-3.33, 2.86, 6.59], [-1.67, 2.43, 7.43], [1.65, 5.45, 7.57], [-1.67, 2.97, 9.24], [-1.67, 4.84, 9.36], [-0.0, 5.24, 10.26], [-3.33, 2.47, 10.31], [0.0, 4.94, 12.38], [-3.32, 2.77, 12.43], [-1.66, 2.38, 13.36], [1.66, 5.43, 13.48], [-1.66, 2.96, 15.13], [-1.66, 4.84, 15.25], [0.0, 5.24, 16.17], [-3.32, 2.47, 16.22], [0.0, 4.94, 18.3], [-3.32, 2.77, 18.34], [-1.66, 2.38, 19.27], [1.66, 5.43, 19.39], [-1.66, 2.96, 21.04], [-1.66, 4.84, 21.16], [0.0, 5.24, 22.09], [-3.32, 2.47, 22.14], [-0.01, 4.93, 24.21], [-3.3, 2.77, 24.25], [-1.68, 2.39, 25.22], [1.63, 5.44, 25.29], [-1.67, 2.96, 27.07], [-1.69, 4.9, 27.15], [0.0, 5.28, 28.07], [-0.04, 7.37, 28.14], [0.39, 1.58, 49.44], [2.01, 4.06, 49.0], [-5.42, 4.1, 48.58], [1.12, 2.67, 48.0], [-3.91, 6.3, 47.8], [0.12, 1.17, 46.95], [1.74, 3.6, 46.35], [-2.27, 8.74, 45.6], [2.75, 5.09, 45.44], [-3.79, 6.52, 44.6], [0.27, 1.47, 44.28], [2.09, 4.12, 43.88], [-4.56, 5.35, 42.39], [0.27, 5.16, 41.99], [-0.47, 0.35, 41.67], [-3.9, 6.33, 40.84], [1.04, 2.58, 40.69], [-4.91, 4.83, 39.94], [-3.25, 7.3, 39.29], [2.71, 5.04, 38.54], [-2.23, 8.8, 38.39], [1.2, 2.82, 37.56], [-4.71, 5.17, 37.24], [0.43, 5.35, 36.84], [0.43, 1.65, 35.35], [1.93, 3.93, 34.95], [-5.46, 4.08, 34.64], [1.08, 2.64, 33.77], [-3.94, 6.24, 33.68], [0.06, 1.18, 32.81], [1.76, 3.66, 32.29], [0.97, 6.16, 31.52], [2.75, 5.02, 31.23], [-0.39, 4.23, 30.5], [0.09, 1.68, 30.14], [2.32, 3.51, 29.87], [-2.93, 4.05, 49.44], [-1.31, 6.53, 49.0], [-2.1, 1.63, 48.58], [-2.2, 5.13, 48.0], [-0.59, 3.84, 47.8], [-3.2, 3.64, 46.95], [-1.58, 6.07, 46.35], [1.05, 6.28, 45.6], [-0.57, 7.56, 45.44], [-0.47, 4.05, 44.6], [-3.05, 3.93, 44.28], [-1.23, 6.59, 43.88], [-1.23, 2.89, 42.39], [-3.05, 7.63, 41.99], [-3.79, 2.82, 41.67], [-0.58, 3.86, 40.84], [-2.28, 5.05, 40.69], [-1.59, 2.37, 39.94], [0.07, 4.83, 39.29], [-0.62, 7.51, 38.54], [1.09, 6.33, 38.39], [-2.13, 5.29, 37.56], [-1.39, 2.7, 37.24], [-2.89, 7.82, 36.84], [-2.9, 4.12, 35.35], [-1.39, 6.4, 34.95], [-2.11, 1.57, 34.62], [-2.22, 5.08, 33.82], [-0.61, 3.83, 33.71], [-3.21, 3.61, 32.86], [-1.65, 6.03, 32.2], [-2.16, 8.93, 31.6], [-0.66, 7.52, 31.4], [-3.95, 5.94, 30.61], [-2.83, 3.46, 30.13], [-1.65, 7.08, 29.78]], "largest_force_eV_per_A": 0.045}, "run_times": ["structure search with the learned potential PET-MAD and D3 (168 atoms): 368 s on 16 vCPUs (AMD EPYC).", "r²SCAN+rVV10 potentials and edges of a bulk crystal in our DFT code, 2 runs (8 to 12 atoms): 4 to 6 s each on 16 vCPUs (AMD EPYC).", "HSE06 band edges of a bulk crystal in our DFT code, 2 runs (8 to 12 atoms): 5 to 13 s each on 16 vCPUs (AMD EPYC).", "r²SCAN+rVV10 relaxation of a slab in our DFT code, 3 runs (72 to 168 atoms): 36 to 613 s each on 16 vCPUs (Intel Xeon).", "r²SCAN+rVV10 single point of a slab in our DFT code, 3 runs (72 to 168 atoms): 57 to 276 s each on 16 vCPUs (Intel Xeon)."]}